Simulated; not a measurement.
{"formula": "La2GeMoO8", "space_group": "I-4", "property": "infrared spectrum", "method": {"name": "r²SCAN, from the harmonic vibrations at Γ and the Born charges", "program": "dft", "known_error": "In our tests of r²SCAN on 200 measured infrared and Raman lines of 41 crystals, half of the frequencies were within 1.6% and nine in ten within 7%, soft ones worst, but no intensity was compared with a measurement."}, "notes": ["By symmetry, the optical modes are 6A, seen in Raman spectra alone; and 9B + 9E, seen in both Raman and infrared spectra.", "Only a few kinds of bond are examined in naming a mode's motion, so it may also stretch others.", "The lines are at their harmonic, transverse frequencies. Stability away from Γ wasn't calculated. Intensities are areas, averaged over directions and for a mole of the formula as it's written. A relative one has the largest as 100, and is null where symmetry forbids the line. Brackets give the direction of the field that is absorbed. Only the main shares of the kinetic energy are given.", "The remaining notes are on the crystal's structure and ground state.", "The gap in r²SCAN is typically 20 to 30% too narrow, by our tests."], "values": {"infrared_active_lines": 18, "strongest_line_cm-1": 780, "its_intensity_km_per_mol": 3445, "total_intensity_km_per_mol": 11005, "highest_polar_longitudinal_frequency_cm-1": 884, "lines": [{"frequency_cm-1": 76, "symmetry": "B (∥ c)", "relative_intensity": 0, "raman_active": true, "kinetic_energy": "Mo 50%, O 22%, La 20%"}, {"frequency_cm-1": 110, "symmetry": "E (⊥ c)", "relative_intensity": 4, "raman_active": true, "kinetic_energy": "La 56%, O 25%"}, {"frequency_cm-1": 131, "symmetry": "E (⊥ c)", "relative_intensity": 13, "raman_active": true, "kinetic_energy": "O 61%, La 37%"}, {"frequency_cm-1": 158, "symmetry": "E (⊥ c)", "relative_intensity": 12, "raman_active": true, "kinetic_energy": "O 36%, La 30%, Mo 29%"}, {"frequency_cm-1": 165, "symmetry": "B (∥ c)", "relative_intensity": 15, "raman_active": true, "kinetic_energy": "La 43%, Ge 30%, O 25%"}, {"frequency_cm-1": 178, "symmetry": "B (∥ c)", "relative_intensity": 0, "raman_active": true, "kinetic_energy": "La 82%"}, {"frequency_cm-1": 207, "symmetry": "E (⊥ c)", "relative_intensity": 14, "raman_active": true, "kinetic_energy": "O 46%, Ge 26%, La 25%"}, {"frequency_cm-1": 218, "symmetry": "A", "relative_intensity": null, "raman_active": true, "kinetic_energy": "O 100%"}, {"frequency_cm-1": 258, "symmetry": "A", "relative_intensity": null, "raman_active": true, "kinetic_energy": "O 100%"}, {"frequency_cm-1": 265, "symmetry": "B (∥ c)", "relative_intensity": 11, "raman_active": true, "kinetic_energy": "O 76%, Ge 19%"}, {"frequency_cm-1": 279, "symmetry": "E (⊥ c)", "relative_intensity": 1, "raman_active": true, "kinetic_energy": "O 80%"}, {"frequency_cm-1": 320, "symmetry": "A", "relative_intensity": null, "raman_active": true, "kinetic_energy": "O 100%", "motion": "bends GeO₄ groups"}, {"frequency_cm-1": 336, "symmetry": "E (⊥ c)", "relative_intensity": 32, "raman_active": true, "kinetic_energy": "O 76%, Ge 20%", "motion": "bends GeO₄ groups"}, {"frequency_cm-1": 339, "symmetry": "B (∥ c)", "relative_intensity": 0, "raman_active": true, "kinetic_energy": "O 97%", "motion": "bends GeO₄ groups"}, {"frequency_cm-1": 403, "symmetry": "E (⊥ c)", "relative_intensity": 0, "raman_active": true, "kinetic_energy": "O 93%", "motion": "bends MoO₄ groups"}, {"frequency_cm-1": 406, "symmetry": "B (∥ c)", "relative_intensity": 12, "raman_active": true, "kinetic_energy": "O 86%", "motion": "bends GeO₄ groups"}, {"frequency_cm-1": 425, "symmetry": "B (∥ c)", "relative_intensity": 8, "raman_active": true, "kinetic_energy": "O 97%", "motion": "bends MoO₄ groups"}, {"frequency_cm-1": 465, "symmetry": "A", "relative_intensity": null, "raman_active": true, "kinetic_energy": "O 100%", "motion": "stretches La–O"}, {"frequency_cm-1": 638, "symmetry": "B (∥ c)", "relative_intensity": 22, "raman_active": true, "kinetic_energy": "O 85%", "motion": "stretches Ge–O antisymmetrically"}, {"frequency_cm-1": 648, "symmetry": "E (⊥ c)", "relative_intensity": 48, "raman_active": true, "kinetic_energy": "O 83%, Ge 17%", "motion": "stretches Ge–O antisymmetrically"}, {"frequency_cm-1": 722, "symmetry": "A", "relative_intensity": null, "raman_active": true, "kinetic_energy": "O 100%", "motion": "stretches Ge–O symmetrically"}, {"frequency_cm-1": 780, "symmetry": "E (⊥ c)", "relative_intensity": 100, "raman_active": true, "kinetic_energy": "O 78%, Mo 21%", "motion": "stretches Mo–O antisymmetrically"}, {"frequency_cm-1": 805, "symmetry": "B (∥ c)", "relative_intensity": 26, "raman_active": true, "kinetic_energy": "O 80%, Mo 19%", "motion": "stretches Mo–O antisymmetrically"}, {"frequency_cm-1": 901, "symmetry": "A", "relative_intensity": null, "raman_active": true, "kinetic_energy": "O 100%", "motion": "stretches Mo–O symmetrically"}]}, "structure": {"cell": {"a": 5.292, "c": 11.701}, "sites": [["La", "2a", 0, 0, 0], ["La", "2c", 0, 0.5, 0.25], ["Ge", "2b", 0, 0, 0.5], ["Mo", "2d", 0, 0.5, 0.75], ["O", "8g", 0.14, 0.2511, 0.8292], ["O", "8g", 0.1505, 0.7625, 0.4162]], "relaxed_in": "r²SCAN", "starting_structure": "a guess, made by putting other elements into another crystal's structure, and relaxing or resizing it with learned potentials"}, "ground_state": {"method": "r²SCAN", "program": "dft", "energy_above_hull_meV_per_atom": 0, "magnetic_order": "none"}, "notes_on_the_results": {"notes": ["The Born charges, as means over directions and each element's atoms, are 4.51 for La, 3.55 for Ge, 5.29 for Mo and −2.23 for O. A line's dipole needn't follow from the mean Born charges, since their principal values run from −3.99 to −0.95 for O."]}, "run_times": {"this_property": ["r²SCAN DFPT Γ-point phonons, permittivity and Born charges with their ground state (12 atoms, 5×5×5 k-mesh, further k-points of its own for the field's response): 31 s on 16 vCPUs (AMD EPYC)."]}}